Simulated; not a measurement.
{"property": "local vibrational modes of a defect", "host": "silicon", "formula": "Si", "defect": "N on a site of Si paired with an interstitial C", "symbol": "N_Si–C_i", "charge": "-1", "space_group_of_the_host": "Fd-3m", "series": ["Local modes of N on a site of Si paired with another defect, in silicon", "Local modes of N_Si–C_i in silicon, by charge", "Local modes of N_Si–C_i(-1) across hosts"], "method": "Every value is calculated by DFT, and not measured, in the plane-wave PAW program VASP 6.6.1, and is in the meta-GGA r²SCAN unless it's under another method's name. The cell has 216 sites, on the lattice of r²SCAN in our DFT code, with one mean-value k-point, a cutoff of 500 eV and the PAW files C_GW_new, N_GW_new and Si. Its charge has a uniform background, and its forces no correction for that. Each run began with a rough one in PBEsol, from neutral atoms, whose mismatch in charge can set off a BRMIX warning there. The form and spin that it starts from were the lowest at this charge in HSE06, in a search of many sites, shapes and spins in our DFT code, on an earlier build, in which this charge is stable for some Fermi levels. That leaves out states whose carrier spreads into the host's bands. Such a search misses a lower form in about 4% of cases. r²SCAN relaxed that start, and moved each light atom (N#1 and C#2) by ±0.02 Å along three axes. The other force constants began as the perfect supercell's in r²SCAN, with guessed springs for new bonds. Those that a local mode needs were then calculated, by further moves along it, until at least 95% of it lay along calculated moves. That analysis is by our own code. To compare methods, r²SCAN, the screened hybrid HSE06 and the GGAs PBEsol and RPBE were each set to relax the defect in a cell of 64 sites with one k-point, and to move it there along the highest of those modes, up to three (only the highest of a degenerate set), allowing for a small change in their shape. All keep that one lattice. Each method's own would change its values. There is no dispersion term, spin–orbit coupling, temperature or zero-point expansion of the lattice.", "lab_check": "For modes of heavier atoms, r²SCAN passed a check against 45 measured lines in semiconductors, with none in an oxide. It found no mode for one. Its harmonic values of the rest were 2.0% off on average and 9% at worst, and its changes between defects in one host were 8% off, with the right sign in 269 of the 270 that were over 3%. HSE06 was about 2% off, and PBEsol and RPBE 3 to 4% too low. Over both H and heavier atoms, 45 isotope shifts were 4.6% off. Most of the measured lines were read in abstracts, reviews and tables, and no mode in a gap of the host's bands was among them.", "known_error": "In four defects in silicon, a 2×2×2 k-mesh changed the local modes in this cell by at most 1.3%. But it changed the two of H beside Pt by 6% and 25%, and H beside Ag didn't converge on it, so a defect with a deep level and a soft bond can be much further off. Harder PAW files at 950 eV changed 115 defects' modes by 0.5% on average and 7% at most. Moving every atom changed three defects' by at most 0.2%. A mode near a band's edge can count as local in one cell and not in another, and one can be missed if it's weakly localised, above all in a gap, or if it lies mostly on a displaced neighbour. Under 1,000 cm⁻¹ HSE06's values, which come from its forces, are now and then rough. ", "definitions": "A local mode here lies outside the perfect crystal's phonon bands (over 1% above their top, or in a gap and 2.5% clear of them), and has at least 30% of its kinetic energy on the light atoms and their neighbours. The defect's other atoms may have modes of their own, which are given apart, and only where they were calculated and lie over 2% above the bands. The point group is that of the atoms within about 3 Å of the defect, to 0.05 Å. Modes that it makes degenerate are given as one, at their mean, since the cell's shape and its k-points can split them, and can lower the point group too. Wavenumbers are harmonic unless they're called anharmonic, and are for each element's commonest isotope. Whether a mode shows in infrared absorption or Raman scattering isn't calculated. A light atom's force constants and own wavenumbers are with every other atom held, along its three principal axes, and aren't lines of a spectrum. Its quartiles are those of the wavenumbers among which its kinetic energy along that axis is shared once all atoms move. Inside the host's bands these are rough, since they rest mostly on the perfect crystal's force constants, and are no sharp lines. A small v is a vacancy.", "structure_in_r²SCAN": {"shape": "One N lies 0.93 Å from a 4-fold site of Si, with 3 Si at 1.75 to 1.79 Å. One C lies on a 4-fold site of Si, with 4 Si at 1.93 to 2.00 Å. Those two atoms are 3.10 Å apart. Of the host's other atoms, these have drawn apart: Si–Si from 2.36 to 3.13 Å.", "point_group": "C1", "atoms_Å": {"N#1": "0.000 0.000 0.000", "C#2": "2.469 -1.292 1.360", "Si#3": "1.683 -0.456 -0.197", "Si#4": "-0.600 1.284 1.062", "Si#5": "-0.634 -1.065 -1.285", "Si#6": "3.531 -0.092 2.480", "Si#7": "1.172 -2.380 2.415", "Si#8": "3.498 -2.430 0.078"}, "largest_force_left_eV/Å": 0.004}, "electrons_in_r²SCAN": {"net_spin_μB": 0, "least_gap_within_one_spin_at_the_k_point_eV": 0.58, "energies_of_other_net_spins_above_it_unrelaxed_with_64_sites_and_one_k_point_eV": {"2 μB": 0.74}}, "top_of_the_host's_phonon_bands_in_r²SCAN": "519 cm⁻¹, from the force constants of a perfect cell of 216 sites.", "local_modes": [{"r²SCAN_wavenumber_cm⁻¹": 848, "degeneracy": 1, "lies": "63% above the host's phonon bands", "shares_of_its_kinetic_energy": {"N#1": 0.77, "Si#3": 0.1, "Si#4": 0.07, "Si#5": 0.05}, "moves_for_a_longest_of_1": {"N#1": "0.50 -0.64 -0.58", "C#2": "0.04 -0.02 0.06", "Si#3": "-0.25 0.06 0.01", "Si#4": "-0.08 0.15 0.13", "Si#5": "0.07 0.11 0.13"}, "changes_of_bonds_with_those_moves": {"N#1–Si#3": -0.97, "N#1–Si#4": 1.2, "N#1–Si#5": -0.81, "C#2–Si#3": 0.19}, "direction_of_N#1's_move": "6° from a ⟨111⟩ direction", "isotopes_in_r²SCAN": [{"change": "¹⁵N in place of ¹⁴N at N#1", "wavenumber_cm⁻¹": 826, "shift_cm⁻¹": -22.0}], "by_method_with_64_sites_and_one_k_point_cm⁻¹": {"r²SCAN": 864, "HSE06": 867, "PBEsol": 839, "RPBE": 832}, "methods'_range_as_%_of_their_mean": 4.0}, {"r²SCAN_wavenumber_cm⁻¹": 736, "degeneracy": 1, "lies": "42% above the host's phonon bands", "shares_of_its_kinetic_energy": {"N#1": 0.7, "Si#3": 0.15, "Si#5": 0.08, "C#2": 0.05}, "moves_for_a_longest_of_1": {"N#1": "0.84 0.32 0.45", "C#2": "0.02 0.01 0.28", "Si#3": "-0.31 0.09 -0.05", "Si#4": "0.00 -0.08 -0.08", "Si#5": "-0.13 -0.12 -0.17"}, "changes_of_bonds_with_those_moves": {"N#1–Si#3": -0.98, "N#1–Si#4": -0.32, "N#1–Si#5": 1.04, "C#2–Si#3": 0.44, "C#2–Si#6": -0.2, "C#2–Si#7": -0.14, "C#2–Si#8": 0.22}, "direction_of_N#1's_move": "23° from a ⟨111⟩ direction", "isotopes_in_r²SCAN": [{"change": "¹⁵N in place of ¹⁴N at N#1", "wavenumber_cm⁻¹": 719, "shift_cm⁻¹": -16.8}, {"change": "¹³C in place of ¹²C at C#2", "wavenumber_cm⁻¹": 735, "shift_cm⁻¹": -1.1}], "by_method_with_64_sites_and_one_k_point_cm⁻¹": {"r²SCAN": 703, "HSE06": 726, "PBEsol": 710, "RPBE": 698}, "methods'_range_as_%_of_their_mean": 4.0}, {"r²SCAN_wavenumber_cm⁻¹": 667, "degeneracy": 1, "lies": "28% above the host's phonon bands", "shares_of_its_kinetic_energy": {"C#2": 0.74, "Si#3": 0.07, "N#1": 0.07, "Si#6": 0.06, "Si#8": 0.02}, "moves_for_a_longest_of_1": {"N#1": "0.28 0.00 0.06", "C#2": "-0.48 -0.20 -0.86", "Si#3": "0.05 -0.09 0.18", "Si#5": "-0.05 -0.04 -0.05", "Si#6": "0.11 0.09 0.12", "Si#7": "0.04 0.02 0.05", "Si#8": "-0.03 0.08 0.08"}, "changes_of_bonds_with_those_moves": {"N#1–Si#3": -0.22, "N#1–Si#5": 0.23, "C#2–Si#3": -1.0, "C#2–Si#6": 1.06, "C#2–Si#8": -0.53}, "direction_of_C#2's_move": "19° from a ⟨110⟩ direction", "isotopes_in_r²SCAN": [{"change": "¹⁵N in place of ¹⁴N at N#1", "wavenumber_cm⁻¹": 665, "shift_cm⁻¹": -2.0}, {"change": "¹³C in place of ¹²C at C#2", "wavenumber_cm⁻¹": 648, "shift_cm⁻¹": -19.4}], "by_method_with_64_sites_and_one_k_point_cm⁻¹": {"r²SCAN": 665, "HSE06": 683, "PBEsol": 664, "RPBE": 662}, "methods'_range_as_%_of_their_mean": 3.2}, {"r²SCAN_wavenumber_cm⁻¹": 633, "degeneracy": 1, "lies": "22% above the host's phonon bands", "shares_of_its_kinetic_energy": {"C#2": 0.78, "Si#6": 0.07, "Si#7": 0.06, "Si#3": 0.06}, "moves_for_a_longest_of_1": {"N#1": "0.10 0.04 0.00", "C#2": "0.49 0.78 -0.40", "Si#3": "-0.01 -0.11 0.14", "Si#6": "-0.12 -0.14 -0.05", "Si#7": "-0.10 -0.12 0.10", "Si#8": "-0.06 -0.05 0.03"}, "changes_of_bonds_with_those_moves": {"C#2–Si#3": -0.61, "C#2–Si#6": -0.69, "C#2–Si#7": 1.13}, "direction_of_C#2's_move": "16° from a ⟨111⟩ direction", "isotopes_in_r²SCAN": [{"change": "¹³C in place of ¹²C at C#2", "wavenumber_cm⁻¹": 614, "shift_cm⁻¹": -19.2}]}, {"r²SCAN_wavenumber_cm⁻¹": 584, "degeneracy": 1, "lies": "13% above the host's phonon bands", "shares_of_its_kinetic_energy": {"C#2": 0.75, "Si#8": 0.11, "Si#3": 0.03, "Si#6": 0.03, "Si#7": 0.03}, "moves_for_a_longest_of_1": {"N#1": "0.03 -0.08 0.02", "C#2": "-0.75 0.61 0.26", "Si#3": "0.11 -0.05 0.03", "Si#4": "-0.04 0.08 0.05", "Si#6": "0.07 -0.09 -0.05", "Si#7": "0.10 -0.04 -0.05", "Si#8": "0.15 -0.17 -0.11"}, "changes_of_bonds_with_those_moves": {"N#1–Si#4": 0.15, "C#2–Si#3": -0.44, "C#2–Si#6": -0.15, "C#2–Si#7": -0.36, "C#2–Si#8": 1.14}, "direction_of_C#2's_move": "16° from a ⟨110⟩ direction", "isotopes_in_r²SCAN": [{"change": "¹³C in place of ¹²C at C#2", "wavenumber_cm⁻¹": 568, "shift_cm⁻¹": -16.8}, {"change": "³⁰Si in place of ²⁸Si at Si#8", "wavenumber_cm⁻¹": 582, "shift_cm⁻¹": -2.1}]}], "light_atoms_in_r²SCAN": [{"atom": "N#1", "neighbours_Å": {"Si#3": 1.755, "Si#4": 1.771, "Si#5": 1.785}, "principal_axes": [{"axis": "-0.46 0.65 0.60", "force_constant_eV/Å²": 29.4, "own_wavenumber_cm⁻¹": 756, "quartiles_cm⁻¹": [850, 850, 850]}, {"axis": "0.88 0.26 0.40", "force_constant_eV/Å²": 21.8, "own_wavenumber_cm⁻¹": 651, "quartiles_cm⁻¹": [670, 740, 740]}, {"axis": "-0.10 -0.71 0.70", "force_constant_eV/Å²": 4.45, "own_wavenumber_cm⁻¹": 294, "quartiles_cm⁻¹": [270, 280, 320]}]}, {"atom": "C#2", "neighbours_Å": {"Si#3": 1.935, "Si#6": 1.955, "Si#7": 1.995, "Si#8": 1.999}, "principal_axes": [{"axis": "0.55 0.24 0.80", "force_constant_eV/Å²": 16.4, "own_wavenumber_cm⁻¹": 609, "quartiles_cm⁻¹": [670, 670, 670]}, {"axis": "0.43 0.73 -0.52", "force_constant_eV/Å²": 14.8, "own_wavenumber_cm⁻¹": 578, "quartiles_cm⁻¹": [630, 630, 630]}, {"axis": "0.71 -0.63 -0.30", "force_constant_eV/Å²": 12.6, "own_wavenumber_cm⁻¹": 535, "quartiles_cm⁻¹": [580, 580, 580]}]}], "bonds_by_method_with_64_sites_and_one_k_point_Å": {"mean from N#1 to Si#3, Si#4 and Si#5": {"r²SCAN": 1.772, "HSE06": 1.769, "PBEsol": 1.777, "RPBE": 1.783}, "mean from C#2 to Si#3, Si#6, Si#7 and Si#8": {"r²SCAN": 1.984, "HSE06": 1.979, "PBEsol": 1.976, "RPBE": 1.984}}, "host_crystal": {"primitive_cell_Å": ["0.0000 2.7221 -2.7221", "-2.7221 -2.7221 0.0000", "0.0000 2.7221 2.7221"], "supercell_matrices": {"216 sites": [[-3, -6, -3], [-3, 0, 3], [-3, 0, -3]], "64 sites": [[-2, -4, -2], [-2, 0, 2], [-2, 0, -2]]}}, "run_times": ["r²SCAN relaxation, force constants and local modes, in VASP, in the main cell (217 atoms): 7,327 s on 32 vCPUs (AMD EPYC).", "r²SCAN relaxation and displacements, in VASP, in the small cell (65 atoms): 484 s on 16 vCPUs (AMD EPYC).", "HSE06 relaxation and displacements, in VASP, in the small cell (65 atoms): 1,327 s on 16 vCPUs (AMD EPYC).", "PBEsol relaxation and displacements, in VASP, in the small cell (65 atoms): 126 s on 16 vCPUs (AMD EPYC).", "RPBE relaxation and displacements, in VASP, in the small cell (65 atoms): 236 s on 16 vCPUs (AMD EPYC).", "r²SCAN single point at another spin, in VASP, in the small cell (65 atoms): 67 s on 16 vCPUs (AMD EPYC)."]}